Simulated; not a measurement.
{"series": "Adsorption of CFx on bare monoclinic HfO₂(-111)", "what_changes": "the number of F", "about": "These values are gathered from the members' own records, and the series may have further members that aren't given here. A pair of members is compared in the methods that have both. The methods disagree on it if two put it in opposite orders, each by more than any stated margin, and it's otherwise too close to tell if one is within that margin. Signs are counted likewise. A percentage is null where the mean size is within the margin. Agreement between methods doesn't show that they're right.", "quantities": [{"quantity": "adsorption energy, in eV", "methods_and_checks": ["Plane-wave PAW DFT, with one adsorbate in a periodic slab's cell. A learned potential proposed the poses, r²SCAN+rVV10 relaxed the best, and the other functionals took its lowest structure, which they relaxed again on metals and left as it was elsewhere, so another form may be lower in them. Each value is for the lowest structure found in which the adsorbate stays whole, counted from the clean slab and the free adsorbate, and is negative for binding. A member that reacted in every start, or in effect in its lowest structure, is missing. Reactions weren't searched for and no barrier was calculated, so a member with no remark on a lower product may be only metastable too. Members can also differ in their cell, as each one's coverage shows, and unlike surfaces in their slab's thickness and in how fully they're ended."], "members": [{"member": "CF", "note": "0.8 per nm²; C bonded to the surface's Hf at 2.25 Å, with 1 Hf–O bond of the slab opened; the search also met a lower product of a reaction, at -3.98 eV in r²SCAN+rVV10; its class is unchecked against measurements", "r²SCAN+rVV10": -2.65, "rev-vdW-DF2": -2.48, "RPBE-D3": -2.25, "HSE06-D3": -2.67, "ωB97M-V": -2.28}, {"member": "CF2", "note": "0.8 per nm²; C bonded to the surface's Hf at 2.23 Å; the search also met a lower product of a reaction, at -3.41 eV in r²SCAN+rVV10; its class is unchecked against measurements", "r²SCAN+rVV10": -1.99, "rev-vdW-DF2": -1.75, "RPBE-D3": -1.48, "HSE06-D3": -2.03, "ωB97M-V": -1.8}, {"member": "CF3", "note": "0.8 per nm²; C bonded to the surface's O at 1.28 Å; its class is unchecked against measurements", "r²SCAN+rVV10": -1.3, "rev-vdW-DF2": -1.16, "RPBE-D3": -0.81, "HSE06-D3": -1.22, "ωB97M-V": -1.28}, {"member": "CF4", "note": "0.8 per nm²; F bonded to the surface's Hf at 2.62 Å; its class is unchecked against measurements", "r²SCAN+rVV10": -0.43, "rev-vdW-DF2": -0.26, "RPBE-D3": -0.12, "HSE06-D3": -0.28, "ωB97M-V": -0.42}], "agreement": {"margin": 0.05, "all methods": {"on_each_member's_sign": {"agree": 4, "disagree": 0}, "on_each_pair's_order": {"agree": 6, "disagree": 0}}, "rev-vdW-DF2 against r²SCAN+rVV10": {"on_each_member's_sign": {"agree": 4, "disagree": 0}, "on_each_pair's_order": {"agree": 6, "disagree": 0}, "mean_difference": 0.18, "mean_absolute_difference_as_percent_of_the_mean_size": 11.3, "mean_absolute_difference_in_changes_between_members_as_percent_of_their_mean_size": 4.1}, "RPBE-D3 against r²SCAN+rVV10": {"on_each_member's_sign": {"agree": 4, "disagree": 0}, "on_each_pair's_order": {"agree": 6, "disagree": 0}, "mean_difference": 0.427, "mean_absolute_difference_as_percent_of_the_mean_size": 26.8, "mean_absolute_difference_in_changes_between_members_as_percent_of_their_mean_size": 9.4}, "HSE06-D3 against r²SCAN+rVV10": {"on_each_member's_sign": {"agree": 4, "disagree": 0}, "on_each_pair's_order": {"agree": 6, "disagree": 0}, "mean_difference": 0.0425, "mean_absolute_difference_as_percent_of_the_mean_size": 4.6, "mean_absolute_difference_in_changes_between_members_as_percent_of_their_mean_size": 9.1}, "ωB97M-V against r²SCAN+rVV10": {"on_each_member's_sign": {"agree": 4, "disagree": 0}, "on_each_pair's_order": {"agree": 6, "disagree": 0}, "mean_difference": 0.148, "mean_absolute_difference_as_percent_of_the_mean_size": 9.3, "mean_absolute_difference_in_changes_between_members_as_percent_of_their_mean_size": 17.0}}}]}